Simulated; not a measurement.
{"property": "local vibrational modes of a defect", "host": "monoclinic ZrO₂", "formula": "ZrO2", "defect": "C on a site of O paired with La on a site of Zr", "symbol": "C_O–La_Zr", "charge": "-1", "space_group_of_the_host": "P2_1/c", "series": ["Local modes of C on a site of O paired with another defect, in monoclinic ZrO₂", "Local modes of C_O–La_Zr in monoclinic ZrO₂, by charge", "Local modes of C_O–La_Zr(-1) across hosts"], "method": "Every value is calculated by DFT, and not measured, in the plane-wave PAW program VASP 6.6.1, and is in the meta-GGA r²SCAN unless it's under another method's name. The cell has 72 sites, on the lattice of r²SCAN in our DFT code, with one mean-value k-point, a cutoff of 500 eV and the PAW files C_GW_new, La_GW, O_GW_new and Zr_sv_GW. Its charge has a uniform background, and its forces no correction for that. Each run began with a rough one in PBEsol, from neutral atoms, whose mismatch in charge can set off a BRMIX warning there. The form and spin that it starts from were the lowest at this charge in HSE06, in a search of many sites, shapes and spins in our DFT code, on an earlier build, in which this charge is stable for some Fermi levels. That leaves out states whose carrier spreads into the host's bands. Such a search misses a lower form in about 4% of cases. r²SCAN relaxed that start, and moved the light atom (C#1) by ±0.02 Å along three axes. The other force constants began as the perfect supercell's in r²SCAN, with guessed springs for new bonds. Those that a local mode needs were then calculated, by further moves along it, until at least 95% of it lay along calculated moves. That analysis is by our own code. To compare methods, the screened hybrid HSE06 and the GGAs PBEsol and RPBE were each set to relax the defect in that cell, and to move it there along the highest of those modes, up to three (only the highest of a degenerate set), allowing for a small change in their shape. All keep that one lattice. Each method's own would change its values. There is no dispersion term, spin–orbit coupling, temperature or zero-point expansion of the lattice.", "lab_check": "For modes of heavier atoms, r²SCAN passed a check against 45 measured lines in semiconductors, with none in an oxide. It found no mode for one. Its harmonic values of the rest were 2.0% off on average and 9% at worst, and its changes between defects in one host were 8% off, with the right sign in 269 of the 270 that were over 3%. HSE06 was about 2% off, and PBEsol and RPBE 3 to 4% too low. Over both H and heavier atoms, 45 isotope shifts were 4.6% off. Most of the measured lines were read in abstracts, reviews and tables, and no mode in a gap of the host's bands was among them.", "known_error": "In 95 defects in oxides, nitrides and other crystals with wide gaps, a cell of about twice this size changed local modes by 0.5% on average and 2.6% at most, but for one that relaxed otherwise. A 2×2×2 k-mesh changed those of about 120 defects by 0.2% on average and 3% at most. Harder PAW files at 950 eV changed 115 defects' modes by 0.5% on average and 7% at most. Moving every atom changed three defects' by at most 0.2%. A mode near a band's edge can count as local in one cell and not in another, and one can be missed if it's weakly localised, above all in a gap, or if it lies mostly on a displaced neighbour. Under 1,000 cm⁻¹ HSE06's values, which come from its forces, are now and then rough. ", "definitions": "A local mode here lies outside the perfect crystal's phonon bands (over 1% above their top, or in a gap and 2.5% clear of them), and has at least 30% of its kinetic energy on the light atoms and their neighbours. The defect's other atoms may have modes of their own, which are given apart, and only where they were calculated and lie over 2% above the bands. The point group is that of the atoms within about 3 Å of the defect, to 0.05 Å. Modes that it makes degenerate are given as one, at their mean, since the cell's shape and its k-points can split them, and can lower the point group too. Wavenumbers are harmonic unless they're called anharmonic, and are for each element's commonest isotope. Whether a mode shows in infrared absorption or Raman scattering isn't calculated. A light atom's force constants and own wavenumbers are with every other atom held, along its three principal axes, and aren't lines of a spectrum. Its quartiles are those of the wavenumbers among which its kinetic energy along that axis is shared once all atoms move. Inside the host's bands these are rough, since they rest mostly on the perfect crystal's force constants, and are no sharp lines. A small v is a vacancy.", "structure_in_r²SCAN": {"shape": "One C lies 0.75 Å from a 4-fold site of O, with 1 O at 1.53 Å, 3 Zr at 2.09 to 2.35 Å and 1 La at 2.47 Å. One La lies on a 7-fold site of Zr, with 6 O at 2.26 to 2.49 Å and 1 C at 2.47 Å. Those two atoms are 2.47 Å apart.", "point_group": "C1", "atoms_Å": {"C#1": "0.000 0.000 0.000", "O#2": "-1.289 -0.466 -0.689", "Zr#3": "-0.998 -1.105 1.473", "Zr#4": "-0.450 1.403 -1.534", "Zr#5": "1.645 -1.393 -0.937", "La#6": "1.310 1.437 1.522"}, "largest_force_left_eV/Å": 0.004}, "electrons_in_r²SCAN": {"net_spin_μB": 0, "least_gap_within_one_spin_at_the_k_point_eV": 2.36, "energies_of_other_net_spins_above_it_unrelaxed_eV": {"2 μB": 2.25}}, "top_of_the_host's_phonon_bands_in_r²SCAN": "806 cm⁻¹, from the force constants of a perfect cell of 144 sites. Those lack the long-range field of the longest longitudinal optical waves, which may lie higher, or in a gap. Without that field a gap among the optical bands can also close, and a mode in it then isn't listed.", "local_modes": [{"r²SCAN_wavenumber_cm⁻¹": 865, "degeneracy": 1, "lies": "7% above the host's phonon bands", "motion": "C#1 moves to and fro between Zr#3 and Zr#4, lengthening one distance as it shortens the other: an asymmetric stretch.", "shares_of_its_kinetic_energy": {"C#1": 0.81, "Zr#3": 0.02}, "moves_for_a_longest_of_1": {"C#1": "0.24 0.63 -0.74", "Zr#3": "-0.02 -0.03 0.05"}, "changes_of_bonds_with_those_moves": {"C#1–Zr#3": 1.03, "C#1–Zr#4": -0.94}, "isotopes_in_r²SCAN": [{"change": "¹³C in place of ¹²C at C#1", "wavenumber_cm⁻¹": 838, "shift_cm⁻¹": -26.9}], "by_method_cm⁻¹": {"r²SCAN": 865, "HSE06": 872, "PBEsol": 849, "RPBE": 852}, "methods'_range_as_%_of_their_mean": 2.7}], "light_atoms_in_r²SCAN": [{"atom": "C#1", "neighbours_Å": {"O#2": 1.534, "Zr#3": 2.095, "Zr#4": 2.127, "Zr#5": 2.35, "La#6": 2.469}, "principal_axes": [{"axis": "-0.24 -0.63 0.74", "force_constant_eV/Å²": 29.4, "own_wavenumber_cm⁻¹": 817, "quartiles_cm⁻¹": [870, 870, 870]}, {"axis": "0.82 0.27 0.50", "force_constant_eV/Å²": 17.5, "own_wavenumber_cm⁻¹": 629, "quartiles_cm⁻¹": [390, 730, 770]}, {"axis": "-0.51 0.73 0.45", "force_constant_eV/Å²": 11.4, "own_wavenumber_cm⁻¹": 507, "quartiles_cm⁻¹": [450, 500, 560]}]}], "bonds_by_method_Å": {"C#1–O#2": {"r²SCAN": 1.534, "HSE06": 1.518, "PBEsol": 1.515, "RPBE": 1.538}}, "host_crystal": {"primitive_cell_Å": ["5.1534 0.0000 -0.0098", "0.0000 5.2249 0.0000", "-0.8617 0.0000 5.2606"], "supercell_matrices": {"72 sites": [[-1, 1, 1], [-1, -1, 1], [1, 0, 2]]}}, "run_times": ["r²SCAN relaxation, force constants and local modes, in VASP, in the small cell (72 atoms): 1,640 s on 16 vCPUs (AMD EPYC).", "HSE06 relaxation and displacements, in VASP, in the small cell (72 atoms): 3,607 s on 32 vCPUs (AMD EPYC).", "PBEsol relaxation and displacements, in VASP, in the small cell (72 atoms): 664 s on 16 vCPUs (AMD EPYC).", "RPBE relaxation and displacements, in VASP, in the small cell (72 atoms): 462 s on 16 vCPUs (Intel Xeon).", "r²SCAN single point at another spin, in VASP, in the small cell (72 atoms): 271 s on 16 vCPUs (AMD EPYC)."]}